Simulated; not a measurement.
{"formula": "Ra3TiO5", "space_group": "I4/mcm", "property": "band gap", "method": {"name": "HSE06, without phonons or spin–orbit coupling, but for the values that name the coupling", "program": "dft"}, "notes": ["The change that spin–orbit coupling makes to the gap is from HSE06 made self-consistent with it.", "Coordinates of k are in the reciprocal axes of the conventional cell.", "The remaining notes are on the crystal's structure and ground state.", "Nearly all the compounds of Ra from which the hull is built are copies of like elements' compounds, so a missing competing phase is likelier than usual."], "values": {"band_gap_eV": 4.16, "gap_type": "indirect, but nearly direct", "valence_top_at": "Γ", "conduction_bottom_at": "zone-boundary point k = (0, 0, 1)", "least_direct_gap_eV": 4.18, "least_direct_gap_at": "zone-boundary point k = (0, 0, 1)", "band_gap_with_spin_orbit_eV": 4.06, "least_direct_gap_with_spin_orbit_eV": 4.09}, "structure": {"cell": {"a": 7.548, "c": 12.074}, "sites": [["Ra", "4a", 0, 0, 0.25], ["Ra", "8h", 0.1813, 0.6813, 0], ["Ti", "4b", 0, 0.5, 0.25], ["O", "4c", 0, 0, 0], ["O", "16l", 0.1357, 0.6357, 0.3409]], "relaxed_in": "r²SCAN", "starting_structure": "a guess, made by putting other elements into another crystal's structure, with its cell estimated from like compounds, by learned potentials and a fit to DFT's volumes"}, "ground_state": {"method": "r²SCAN", "program": "dft", "energy_above_hull_meV_per_atom": 0, "band_gap_eV": 3.23, "band_gap_with_spin_orbit_eV": 3.14, "magnetic_order": "none"}, "notes_on_the_results": {"on_the_method": {"known_error": "In our tests on 35 oxides of early transition metals to which it gave over 4 eV, HSE06's gap was always wider than the measured one, mostly an edge of absorption, by 1.0 eV on average."}}, "run_times": {"this_property": ["HSE06 single point with band energies (18 atoms, 16 k-points, bands at 1 k-point): 14 s on 32 vCPUs (Intel Xeon).", "HSE06 single point (18 atoms, 16 k-points): 15 s on 16 vCPUs (Intel Xeon).", "HSE06+SOC single point (18 atoms, 16 k-points): 22 min on 32 vCPUs (Intel Xeon).", "Together these used 12 vCPU-hours."]}}